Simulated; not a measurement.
{"property": "ideal tensile strength", "host": "Al3Sc", "host_structure": "L1₂", "load": "tension along [1 1 1]", "hydrostatic_pressure_GPa": -2, "series": ["The ideal strength of L1₂ Al3Sc in tension along [1 1 1], by pressure"], "definition": "The crystal is stretched along [1 1 1], which is z, with its atoms and the other five stresses relaxed. The x axis is along [1 -1 0]. The pressure, which is negative in tension, is applied first and kept. Strains are from that state, and stresses are beyond it. The ideal strength is the first peak of the true stress against the engineering strain, along a path that keeps the cell's periodicity and the symmetry that the load leaves. It is an upper bound for a crystal with no defects, and real ones usually fail far below it.", "method": "r²SCAN, PBEsol and RPBE each relaxed the crystal and followed its own path, in VASP 6.6.1 (a patched build), in a cell of 4 atoms with 2,662 k-points and Methfessel–Paxton smearing of 0.2 eV. All values are from plane waves to 600 eV and the PAW datasets Al and Sc_sv_GW. Stresses were corrected for the basis's Pulay stress. An optimiser of ours relaxed whatever the load's symmetry leaves free, until what was left should change the stress by about 1% or 0.02 GPa, though a point, even the peak, can be some 6% high where the crystal is about to give way. The highest point was then nudged, within that symmetry, and relaxed again more tightly. A fall of under 2% or 0.12 GPa isn't counted as a peak. The peak is the highest calculated point, so its strain can be off by half a step, and its stress can be about 2% low. The runs had no spin, and at the highest stress a start from parallel moments found no lower state. r²SCAN's path was tested near its highest stress, and further back if it was unstable there. The test took the phonons by finite displacements (Phonopy), at the 8 wavevectors of a supercell of 32 atoms with 108 k-points, and long waves in every direction from the elastic constants under that stress. It misses instabilities at other wavevectors, and any that has healed by that strain. Wavevectors are in the conventional cell's reciprocal vectors. There is no spin–orbit coupling, zero-point motion or temperature.", "known_errors": "Values of this sort haven't been checked against measurements. In a sample of cases, a finer k-mesh with less smearing moved most peaks by under 1%, but several metals' by up to 7%. Where a curve pauses, the mesh can also decide whether that pause counts as the first peak, and so change the value severalfold. Single points in a second code, our DFT code, on the same structures gave most peak stresses within 2%, and all over 1 GPa within 6%. A metal's first slope is less certain than its peak. ", "peak_stress_GPa": {"r2SCAN": 14.2, "PBEsol": 14.0, "RPBE": 11.5}, "agreement": "The methods span 2.7 GPa, or 20% of their mean size.", "strain_at_the_peak_percent": {"r2SCAN": 17.5, "PBEsol": 20.0, "RPBE": 20.0}, "how_the_path_ends": {"r2SCAN, PBEsol and RPBE": "The stress passes through a smooth peak."}, "earlier_instability": "In r²SCAN no tested phonon or long wave is clearly unstable at a strain of 15.0%, where the stress is 98% of its highest.", "unstrained_crystal": {"space_group": "Pm-3m (221)", "conventional_cell_to_which_the_indices_refer": {"r2SCAN": {"a_ang": 4.113}, "PBEsol": {"a_ang": 4.104}, "RPBE": {"a_ang": 4.171}}, "structure_r2SCAN": {"cell_ang": [[2.908, 1.679, 2.375], [-2.908, 1.679, 2.375], [0.0, -3.358, 2.375]], "atoms_ang": ["Al -1.454 -0.840 2.375", "Al 1.454 -0.840 2.375", "Al 0.000 1.679 2.375", "Sc 0.000 0.000 0.000"]}}, "path_r2SCAN": {"columns": ["strain_percent", "stress_GPa", "enthalpy_meV_per_atom", "volume_change_percent", "strain_along_x_percent", "strain_along_y_percent", "the_Al–Al_bond_that_stretches_most_ang"], "rows": ["0.0 | 0.0 | 0.0 | 0.0 | 0.0 | 0.0 | 2.908", "1.0 | 1.77 | 1.0 | 0.7 | -0.1 | -0.1 | 2.926", "2.5 | 4.14 | 5.8 | 1.8 | -0.3 | -0.3 | 2.954", "5.0 | 7.38 | 21.5 | 3.7 | -0.6 | -0.6 | 3.0", "7.5 | 9.87 | 44.7 | 5.6 | -0.9 | -0.9 | 3.047", "10.0 | 11.9 | 73.8 | 7.6 | -1.1 | -1.1 | 3.096", "12.5 | 13.3 | 107.5 | 9.9 | -1.2 | -1.2 | 3.145", "15.0 | 14.0 | 143.8 | 12.1 | -1.3 | -1.3 | 3.195", "17.5 | 14.2 | 181.1 | 14.2 | -1.4 | -1.4 | 3.244", "20.0 | 14.1 | 218.5 | 16.4 | -1.5 | -1.5 | 3.295", "22.5 | 13.9 | 255.5 | 18.6 | -1.6 | -1.6 | 3.345"]}, "tests_of_stability_r2SCAN": {"columns": ["strain_percent", "lowest_phonon", "stiffness_of_the_softest_long_wave_GPa"], "rows": ["15.0 | 0.96 THz at q = (0.5, 0.5, 0.5) | 10.9"]}, "path_PBEsol_strain_percent_and_stress_GPa": "0.0 0.0; 1.0 1.66; 2.5 3.88; 5.0 6.93; 7.5 9.33; 10.0 11.3; 12.5 12.7; 15.0 13.5; 17.5 13.9; 20.0 14.0; 22.5 14.0; 25.0 14.0; 27.5 13.9; 30.0 13.8; 32.5 13.6", "path_RPBE_strain_percent_and_stress_GPa": "0.0 0.0; 1.0 1.43; 2.5 3.33; 5.0 5.91; 7.5 7.9; 10.0 9.44; 12.5 10.5; 15.0 11.1; 17.5 11.4; 20.0 11.5; 22.5 11.5; 25.0 11.5; 27.5 11.4; 30.0 11.3; 32.5 11.1", "at_the_highest_stress_r2SCAN": {"space_group": "R-3m (166)", "stresses_xx_yy_zz_yz_xz_xy_GPa_tension_positive": [0.01, 0.01, 14.2, 0.0, 0.0, 0.0], "bonds_in_the_cell_with_their_lengths_unstrained_and_here_ang": ["6 Al–Al: 2.91 to 3.24", "6 Al–Sc: 2.91 to 3.24", "6 Al–Al: 2.91 to 2.87", "6 Al–Sc: 2.91 to 2.87"], "structure": {"cell_ang": [[2.867, 1.656, 2.79], [-2.867, 1.656, 2.79], [0.0, -3.311, 2.79]], "atoms_ang": ["Al -1.434 -0.828 2.790", "Al 1.434 -0.828 2.790", "Al 0.000 1.656 2.790", "Sc 0.000 0.000 0.000"]}}, "run_times": ["r²SCAN relaxation of the crystal, in VASP, 2 runs (4 atoms): 109 to 341 s each on 16 vCPUs (AMD EPYC).", "r²SCAN relaxations along the path, in VASP (4 atoms): 774 s on 16 vCPUs (Intel Xeon).", "r²SCAN single point at the peak, and a trial of moments, in VASP (4 atoms): 215 s on 16 vCPUs (AMD EPYC).", "r²SCAN phonons and stiffness of the unstrained crystal, in VASP (32 atoms): 1,133 s on 32 vCPUs (AMD EPYC).", "r²SCAN phonons and stiffness of the strained crystal, in VASP (32 atoms): 2,827 s on 32 vCPUs (AMD EPYC).", "PBEsol relaxation of the crystal, in VASP (4 atoms): 41 s on 16 vCPUs (AMD EPYC).", "PBEsol relaxations along the path, in VASP (4 atoms): 507 s on 16 vCPUs (AMD EPYC).", "RPBE relaxation of the crystal, in VASP (4 atoms): 40 s on 16 vCPUs (Intel Xeon).", "RPBE relaxations along the path, in VASP (4 atoms): 464 s on 16 vCPUs (Intel Xeon)."]}